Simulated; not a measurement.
{"formula": "Y2RhSn4", "space_group": "Amm2", "property": "orbital make-up of the electronic states", "method": {"name": "r²SCAN, with Löwdin's projections of the states", "program": "our DFT code", "known_error": "In our tests on 61 crystals, our DFT code and VASP agreed within 0.05 eV on a centre and 1 point on a share nine times in ten, but another choice of orbitals often changes a share by 10 to 60% of itself, and typically moves a centre by 0.1 eV, or by 0.3 for an early metal's d and 0.7 for a metal's p."}, "notes": ["Our DFT code projects the states on free atoms' orbitals, made orthogonal by Löwdin's method, and our own script averages over energy, so counts and shares are approximate.", "A shell's centre is the mean energy of the middle 80% of its filled states, over all its element's atoms, and its marks are the means around their 10% and 90% points. Its count includes its share of the bonds, so a formally empty shell has one too.", "Energies are from the Fermi level, and states are counted down to −12 eV, or −17 for Y 4d, Sn 5s and Sn 5p. A shell may have gaps between its marks, so its centre is a mean and needn't be a level. Weight in a distant band can pull a mark far out, and the centre too.", "Densities of states are of both spins, and are converged to about 5%, except beside narrow peaks and in dips. Those at the Fermi level are averaged over about 0.1 eV, so beside a steep edge they take in its tail.", "The rest of the states lies in shells that aren't named, such as most elements' outer s, or in no orbital, as between the atoms. Most metals' empty p shells aren't projected on, so their neighbours' counts and shares take in part of that weight.", "The d shell of Y is wide enough to take in part of the neighbours' states, so its weight in the filled states and at the Fermi level can be too high.", "These states are calculated without spin–orbit coupling, which would split Sn 5p."], "structure": {"cell": {"a": 4.458, "b": 4.471, "c": 17.355}, "sites": [["Y", "2a", 0, 0, 0], ["Y", "2b", 0.5, 0, 0.2128], ["Rh", "2a", 0, 0, 0.7924], ["Sn", "2a", 0, 0, 0.3681], ["Sn", "2a", 0, 0, 0.6466], ["Sn", "2b", 0.5, 0, 0.5376], ["Sn", "2b", 0.5, 0, 0.8678]], "relaxed_in": "r²SCAN", "starting_structure": "a guess, made by putting other elements into a structure that a learned potential had relaxed, and scaling its cell"}, "values": {"filled_shells": {"Y 4d": {"electrons_per_atom": 2.1, "centre_eV": -2.24, "lower_mark_eV": -7.0, "upper_mark_eV": -0.4}, "Rh 4d": {"electrons_per_atom": 8.5, "centre_eV": -2.79, "lower_mark_eV": -4.6, "upper_mark_eV": -1.0}, "Sn 5s": {"electrons_per_atom": 1.4, "centre_eV": -7.7, "lower_mark_eV": -9.8, "upper_mark_eV": -3.4}, "Sn 5p": {"electrons_per_atom": 2.7, "centre_eV": -2.97, "lower_mark_eV": -6.8, "upper_mark_eV": -0.8}}, "states_at_the_fermi_level_per_eV_per_atom": 0.47, "mean_states_per_eV_per_atom_in_ranges_from_the_fermi_level": {"−1.5 to 0 eV": 0.58, "−0.3 to 0 eV": 0.46, "0 to 0.3 eV": 0.45, "0 to 1.5 eV": 0.38}, "shares_at_the_fermi_level_percent": {"Sn 5p": 38, "Y 4d": 35, "Rh 4d": 16, "Sn 5s": 7, "the rest": 4}, "states_at_the_fermi_level_per_eV_per_atom_of_its_element": {"Y 4d": 0.57, "Rh 4d": 0.53, "Sn 5s": 0.057, "Sn 5p": 0.31}}, "ground_state": {"method": "r²SCAN", "program": "our DFT code", "energy_above_hull_meV_per_atom": 64, "magnetic_order": "none"}, "notes_on_the_results": {"notes": ["Within 1.5 eV of the Fermi level the density of states, per eV and atom and averaged over about 0.1 eV, is highest (0.74) at −0.95 eV. Within 1.5 eV of the Fermi level it is lowest (0.32) at +0.85 eV."]}, "run_times": {"this_property": ["Our DFT code, r²SCAN single point with density of states (7 atoms, 8×8×8 k-mesh, 15×15×15 k-mesh for the density of states): 50 s on 16 vCPUs (AMD EPYC)."]}}